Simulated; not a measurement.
{"material": "Pmc2₁ ScAlN₂(110) [wurtzite (10-10)] on P6₃mc CdS(11-20)", "family": "junctions of semiconductors and insulators", "design": {"substrate": "CdS", "film": "ScAlN2", "fit": 1}, "method": "One abrupt interface between two stoichiometric slabs in vacuum, at 0 K, with the film strained to the substrate. Indices are on the axes of each space group's standard setting. Each crystal was relaxed beforehand in r²SCAN+rVV10 in VASP. The learned potential PET-MAD ranked its faces and endings, and with D3 chose the arrangement, and but for magnetic metals and some other magnets set the film's thinning and inner displacements and each slab's far face, which DFT holds as they are. r²SCAN+rVV10 in our DFT code (PAW, 480 eV, dipole correction) relaxed up to 6 Å on each side of the interface, and the same atoms of each slab alone, for up to three pairs of endings. The values are those of the pair with the highest work of separation less the cost of its two cuts, which is the potential's less what the bare slabs gain in DFT. Band edges are those of the unstrained bulk crystals in HSE06, plus any spin–orbit shift from r²SCAN in VASP, lined up by the atoms' potentials in each slab's middle, and followed to the interface along any field there.", "check_against_measurements": {"summary": "The valence offsets were compared with published measurements on 103 pairs, whatever face was measured, and the conduction offsets on 40, many of them derived from measured gaps. They were 0.91 and 0.93 eV off (root mean square). Half of the valence offsets were within 0.38 eV, but 19 missed by over 1 eV, and the worst by 3.9 eV. Sorted afterwards, those with a face that is said to be made neutral by a partly filled plane, or with a warning of a field, did no better than predicting no change, and those with a gap of over 6 eV were about 1.2 eV off. The work and the dipole are unchecked. About a fifth of the library was added after this comparison: most of its magnets, ordered alloys and semimetals, every crystal of over 24 atoms, and those with Pr, Nd or a noble gas.", "properties": {"valence offset": {"bar": "missed, with a mean error in a change of 0.92 eV, against a bar of 0.35 and 1.76 for predicting no change", "least_change_taken_as_resolved": "0.95 eV"}, "conduction offset": {"bar": "missed, with a mean error in a change of 0.70 eV, against a bar of 0.35 and 1.42 for predicting no change", "least_change_taken_as_resolved": "0.95 eV"}}}, "warnings": ["ScAlN₂ is a small ordered cell, which stands for a crystal whose mixed atoms are usually disordered. Its gap and band edges may differ from a random one's by a few tenths of an eV.", "Nothing tests whether the two crystals would react, or whether this interface could be grown. Other faces, endings or oxygen contents can give very different values."], "substrate": {"formula": "CdS", "space_group": "P6_3mc", "lattice_lengths_A": [4.149, 4.149, 6.761], "face": "(11-20)", "cells_in_the_ending": 1, "outer_planes_before_relaxing": "Cd₂S₂, Cd₂S₂ at 2.1 Å", "hse06_gap_eV": 2.19, "r2scan_rvv10_gap_without_spin_orbit_coupling_eV": 1.59, "spin_orbit_coupling_included": true, "bare_ionisation_energy_eV": 6.67, "bare_electron_affinity_eV": 4.48}, "film": {"formula": "ScAlN2", "space_group": "Pmc2_1", "lattice_lengths_A": [3.322, 5.916, 4.934], "face": "(110)", "cells_in_the_ending": 1, "outer_planes_before_relaxing": "ScAlN₂, ScAlN₂ at 1.0 Å, ScAlN₂ at 3.0 Å", "note": "The lattice lengths are the unstrained crystal's, and the bare levels the strained film's.", "hse06_gap_eV": 4.21, "r2scan_rvv10_gap_without_spin_orbit_coupling_eV": 3.37, "spin_orbit_coupling_included": false, "bare_ionisation_energy_eV": 5.24, "bare_electron_affinity_eV": 1.03}, "fit": "3 cells of ScAlN₂(110) on 2 of CdS(11-20), with [1-10] along [0001], in 97.2 Å² and 240 atoms; the film is strained by −0.4% and −2.9% in the plane and +1.8% along its normal", "values": {"valence_offset_eV": -0.01, "conduction_offset_eV": 2.01, "work_of_separation_J_per_m2": 1.18, "shortest_distance_across_A": 2.16, "interface_dipole_eV": -1.45, "alignment": "between types I and II, as the two valence edges are nearly level"}, "standard_errors": {}, "definitions": {"valence_offset_eV": "The film's valence edge less the substrate's.", "conduction_offset_eV": "The film's conduction edge less the substrate's.", "work_of_separation_J_per_m2": "The energy to part the interface into two relaxed slabs, with the film still strained.", "shortest_distance_across_A": "The shortest distance between an atom of the substrate and one of the film.", "interface_dipole_eV": "How far joining raises the film's levels against the substrate's, from where a common vacuum level puts them."}, "search": ["the learned potential PET-MAD, with D3's dispersion, relaxed 32 placings, and has a work of separation of 1.20 J/m² for this one", "CdS ends, before relaxing and in one cell of its face, in Cd₂S₂, Cd₂S₂ at 2.1 Å", "ScAlN₂ ends, before relaxing and in one cell of its face, in ScAlN₂, ScAlN₂ at 1.0 Å, ScAlN₂ at 3.0 Å", "ScAlN₂'s indices are on its ordered cell's axes, and its (110) is the (10-10) face of its parent wurtzite"], "other_endings": [], "bonding": "shortest distance across 2.16 Å (N–Cd, the film's atom first); contacts within 1.17 times their covalent radii and 0.7 Å of both atoms' shortest: N–Cd 4.1 per nm² at 2.16–2.27 Å, Al–S 2.1 per nm² at 2.35–2.43 Å, Sc–S 2.1 per nm² at 2.57–2.59 Å", "structure": {"cell_A": [[6.761, 0.0, 0.0], [0.0, 14.373, 0.0], [0.0, 0.0, 51.2]], "symbols": "Cd Cd S S Cd Cd S S Cd Cd S S Cd Cd S S Cd Cd S S Cd Cd S S Cd Cd S S Cd Cd S S Cd Cd S S Cd Cd S S Cd Cd S S Cd Cd S S Cd Cd S S Cd Cd S S Cd Cd S S Cd Cd S S Cd Cd S S Cd Cd S S N Sc Al N N Al Sc N N Sc Al N N Al Sc N N Sc Al N N Al Sc N N Sc Al N N Al Sc N N Sc Al N N Al Sc N N Sc Al N N Al Sc N N Sc Al N N Al Sc N N Sc Al N N Al Sc N N Sc Al N N Al Sc N N Sc Al N N Al Sc N N Sc Al N N Al Sc N N Sc Al N N Al Sc N N Sc Al N N Al Sc N N Sc Al N N Al Sc N N Sc Al N N Al Sc N N Sc Al N N Al Sc N N Sc Al N N Al Sc N N Sc Al N N Al Sc N N Sc Al N N Al Sc N N Sc Al N N Al Sc N N Sc Al N N Al Sc N", "substrate_atoms": 72, "positions_from_the_learned_potential_A": [[6.43, 4.38, 7.48], [3.05, 2.8, 7.48], [4.12, 4.92, 6.87], [0.74, 2.27, 6.87], [6.75, 1.17, 8.99], [3.37, 6.02, 8.99], [4.19, 1.24, 9.09], [0.81, 5.95, 9.09], [6.74, 4.77, 11.18], [3.36, 2.42, 11.18], [4.19, 4.81, 11.11], [0.81, 2.37, 11.11], [0.0, 1.2, 13.21], [3.38, 5.99, 13.21], [4.22, 1.2, 13.21], [0.84, 5.99, 13.21], [0.0, 4.79, 15.28], [3.38, 2.4, 15.28], [4.22, 4.79, 15.28], [0.84, 2.4, 15.28], [0.0, 1.2, 17.36], [3.38, 5.99, 17.36], [4.22, 1.2, 17.36], [0.84, 5.99, 17.36], [0.01, 5.02, 19.54], [3.4, 2.32, 19.47], [4.24, 4.76, 19.44], [0.9, 2.64, 19.22], [6.64, 1.21, 20.95], [3.36, 6.08, 21.37], [4.23, 1.25, 21.64], [0.84, 6.0, 21.79], [0.04, 4.15, 23.43], [3.42, 2.91, 23.48], [4.44, 5.36, 23.58], [1.05, 1.91, 23.06], [6.43, 11.57, 7.48], [3.05, 9.99, 7.48], [4.12, 12.1, 6.87], [0.74, 9.46, 6.87], [6.75, 8.35, 8.99], [3.37, 13.21, 8.99], [4.19, 8.43, 9.09], [0.81, 13.13, 9.09], [6.74, 11.95, 11.18], [3.36, 9.6, 11.18], [4.19, 12.0, 11.11], [0.81, 9.56, 11.11], [0.0, 8.38, 13.21], [3.38, 13.18, 13.21], [4.22, 8.38, 13.21], [0.84, 13.18, 13.21], [0.0, 11.98, 15.28], [3.38, 9.58, 15.28], [4.22, 11.98, 15.28], [0.84, 9.58, 15.28], [0.0, 8.38, 17.36], [3.38, 13.18, 17.36], [4.22, 8.38, 17.36], [0.84, 13.18, 17.36], [0.0, 11.8, 19.34], [3.39, 9.69, 19.38], [4.24, 12.06, 19.48], [0.87, 9.46, 19.44], [0.01, 8.51, 21.69], [3.47, 13.09, 21.72], [4.28, 8.39, 21.36], [0.99, 13.33, 21.1], [0.22, 12.9, 23.35], [3.33, 9.18, 23.54], [4.52, 11.56, 23.47], [1.08, 10.27, 23.07], [1.42, 10.76, 44.22], [1.48, 8.74, 44.33], [4.9, 8.91, 43.82], [4.99, 10.66, 44.18], [6.52, 8.26, 43.36], [6.57, 6.36, 43.34], [3.23, 11.09, 43.27], [3.22, 8.48, 43.16], [6.58, 10.85, 41.36], [6.66, 8.68, 41.32], [3.28, 8.81, 41.23], [3.4, 10.69, 41.22], [4.88, 8.29, 40.42], [4.96, 6.4, 40.36], [1.64, 11.07, 40.27], [1.69, 8.47, 40.22], [4.98, 10.88, 38.43], [5.03, 8.69, 38.4], [1.7, 8.8, 38.32], [1.8, 10.68, 38.27], [3.27, 8.3, 37.46], [3.36, 6.41, 37.4], [0.04, 11.08, 37.32], [0.09, 8.46, 37.29], [3.36, 10.88, 35.48], [3.41, 8.69, 35.45], [0.08, 8.8, 35.38], [0.18, 10.68, 35.32], [1.65, 8.3, 34.51], [1.74, 6.41, 34.45], [5.18, 11.08, 34.37], [5.23, 8.46, 34.34], [1.74, 10.88, 32.53], [1.79, 8.69, 32.5], [5.22, 8.8, 32.43], [5.32, 10.68, 32.37], [0.03, 8.3, 31.56], [0.12, 6.41, 31.5], [3.56, 11.08, 31.42], [3.61, 8.46, 31.4], [0.16, 10.85, 29.59], [0.21, 8.66, 29.53], [3.64, 8.8, 29.49], [3.72, 10.69, 29.43], [5.19, 8.31, 28.6], [5.29, 6.43, 28.56], [1.97, 11.05, 28.45], [2.08, 8.47, 28.42], [5.3, 10.98, 26.65], [5.23, 8.78, 26.59], [2.07, 8.82, 26.51], [2.2, 10.76, 26.36], [3.53, 8.22, 25.49], [3.72, 6.41, 25.66], [0.36, 10.87, 25.44], [0.36, 8.46, 25.84], [1.42, 1.18, 44.22], [1.48, 13.53, 44.33], [4.9, 13.7, 43.82], [4.99, 1.07, 44.18], [6.52, 13.05, 43.36], [6.57, 11.15, 43.34], [3.23, 1.5, 43.27], [3.22, 13.27, 43.16], [6.58, 1.27, 41.36], [6.66, 13.47, 41.32], [3.28, 13.6, 41.23], [3.4, 1.11, 41.22], [4.88, 13.09, 40.42], [4.96, 11.19, 40.36], [1.64, 1.49, 40.27], [1.69, 13.26, 40.22], [4.98, 1.29, 38.43], [5.03, 13.48, 38.4], [1.7, 13.59, 38.32], [1.8, 1.1, 38.27], [3.27, 13.09, 37.46], [3.36, 11.2, 37.4], [0.04, 1.5, 37.32], [0.09, 13.25, 37.29], [3.36, 1.29, 35.48], [3.41, 13.48, 35.45], [0.08, 13.59, 35.38], [0.18, 1.1, 35.32], [1.65, 13.09, 34.51], [1.74, 11.2, 34.45], [5.18, 1.5, 34.37], [5.23, 13.25, 34.34], [1.74, 1.29, 32.53], [1.79, 13.48, 32.5], [5.22, 13.59, 32.43], [5.32, 1.1, 32.37], [0.03, 13.09, 31.56], [0.12, 11.2, 31.5], [3.56, 1.5, 31.42], [3.61, 13.25, 31.4], [0.13, 1.27, 29.64], [0.2, 13.46, 29.58], [3.62, 13.57, 29.48], [3.7, 1.09, 29.41], [5.21, 13.08, 28.66], [5.3, 11.2, 28.59], [1.9, 1.54, 28.57], [1.99, 13.19, 28.49], [5.42, 1.23, 26.75], [5.49, 13.44, 26.66], [1.93, 13.55, 26.59], [1.87, 1.05, 26.62], [3.62, 13.5, 25.84], [3.74, 11.6, 25.68], [0.32, 1.54, 25.49], [0.44, 13.1, 25.5], [1.42, 5.97, 44.22], [1.48, 3.95, 44.33], [4.9, 4.12, 43.82], [4.99, 5.86, 44.18], [6.52, 3.47, 43.36], [6.57, 1.57, 43.34], [3.23, 6.3, 43.27], [3.22, 3.69, 43.16], [6.58, 6.06, 41.36], [6.66, 3.88, 41.32], [3.28, 4.02, 41.23], [3.4, 5.9, 41.22], [4.88, 3.5, 40.42], [4.96, 1.61, 40.36], [1.64, 6.28, 40.27], [1.69, 3.67, 40.22], [4.98, 6.08, 38.43], [5.03, 3.9, 38.4], [1.7, 4.01, 38.32], [1.8, 5.89, 38.27], [3.27, 3.51, 37.46], [3.36, 1.62, 37.4], [0.04, 6.29, 37.32], [0.09, 3.67, 37.29], [3.36, 6.08, 35.48], [3.41, 3.9, 35.45], [0.08, 4.01, 35.38], [0.18, 5.89, 35.32], [1.65, 3.51, 34.51], [1.74, 1.62, 34.45], [5.18, 6.29, 34.37], [5.23, 3.67, 34.34], [1.74, 6.08, 32.53], [1.79, 3.9, 32.5], [5.22, 4.01, 32.43], [5.32, 5.89, 32.37], [0.03, 3.51, 31.56], [0.12, 1.62, 31.5], [3.56, 6.29, 31.42], [3.61, 3.67, 31.4], [0.16, 6.1, 29.57], [0.17, 3.94, 29.55], [3.63, 4.01, 29.48], [3.71, 5.9, 29.41], [5.18, 3.49, 28.6], [5.31, 1.61, 28.62], [1.99, 6.26, 28.41], [2.01, 3.7, 28.45], [5.29, 6.06, 26.67], [5.23, 3.81, 26.57], [2.01, 3.89, 26.48], [2.12, 5.79, 26.35], [3.5, 3.02, 25.66], [3.64, 1.17, 26.08], [0.28, 6.42, 25.58], [0.32, 3.67, 25.66]], "relaxed_positions_A": [[6.43, 4.38, 7.48], [3.05, 2.8, 7.48], [4.12, 4.92, 6.87], [0.74, 2.27, 6.87], [6.75, 1.17, 8.99], [3.37, 6.02, 8.99], [4.19, 1.24, 9.09], [0.81, 5.95, 9.09], [6.74, 4.77, 11.18], [3.36, 2.42, 11.18], [4.19, 4.81, 11.11], [0.81, 2.37, 11.11], [0.0, 1.2, 13.21], [3.38, 5.99, 13.21], [4.22, 1.2, 13.21], [0.84, 5.99, 13.21], [0.0, 4.79, 15.28], [3.38, 2.4, 15.28], [4.22, 4.79, 15.28], [0.84, 2.4, 15.28], [0.0, 1.2, 17.36], [3.38, 5.99, 17.36], [4.22, 1.2, 17.36], [0.84, 5.99, 17.36], [0.02, 5.02, 19.56], [3.4, 2.32, 19.49], [4.25, 4.75, 19.44], [0.9, 2.65, 19.21], [6.65, 1.21, 20.95], [3.37, 6.06, 21.38], [4.24, 1.24, 21.65], [0.86, 6.01, 21.82], [0.05, 4.15, 23.46], [3.43, 2.93, 23.5], [4.47, 5.38, 23.59], [1.07, 1.92, 23.04], [6.43, 11.57, 7.48], [3.05, 9.99, 7.48], [4.12, 12.1, 6.87], [0.74, 9.46, 6.87], [6.75, 8.35, 8.99], [3.37, 13.21, 8.99], [4.19, 8.43, 9.09], [0.81, 13.13, 9.09], [6.74, 11.95, 11.18], [3.36, 9.6, 11.18], [4.19, 12.0, 11.11], [0.81, 9.56, 11.11], [0.0, 8.38, 13.21], [3.38, 13.18, 13.21], [4.22, 8.38, 13.21], [0.84, 13.18, 13.21], [0.0, 11.98, 15.28], [3.38, 9.58, 15.28], [4.22, 11.98, 15.28], [0.84, 9.58, 15.28], [0.0, 8.38, 17.36], [3.38, 13.18, 17.36], [4.22, 8.38, 17.36], [0.84, 13.18, 17.36], [0.0, 11.8, 19.35], [3.4, 9.69, 19.39], [4.25, 12.07, 19.47], [0.88, 9.46, 19.43], [0.02, 8.52, 21.68], [3.48, 13.07, 21.74], [4.29, 8.38, 21.34], [1.0, 13.33, 21.09], [0.24, 12.91, 23.35], [3.34, 9.17, 23.53], [4.55, 11.55, 23.48], [1.1, 10.28, 23.05], [1.41, 10.76, 44.22], [1.46, 8.74, 44.34], [4.89, 8.91, 43.82], [4.98, 10.66, 44.18], [6.5, 8.26, 43.36], [6.56, 6.36, 43.34], [3.22, 11.09, 43.27], [3.21, 8.48, 43.16], [6.56, 10.85, 41.36], [6.64, 8.68, 41.32], [3.27, 8.82, 41.23], [3.38, 10.69, 41.23], [4.86, 8.3, 40.42], [4.95, 6.4, 40.36], [1.63, 11.08, 40.27], [1.67, 8.47, 40.23], [4.97, 10.88, 38.43], [5.01, 8.69, 38.41], [1.69, 8.8, 38.33], [1.78, 10.68, 38.27], [3.26, 8.3, 37.46], [3.34, 6.41, 37.4], [0.03, 11.08, 37.32], [0.07, 8.46, 37.3], [3.35, 10.88, 35.48], [3.39, 8.69, 35.46], [0.07, 8.8, 35.38], [0.16, 10.68, 35.32], [1.63, 8.3, 34.51], [1.72, 6.41, 34.46], [5.17, 11.08, 34.37], [5.21, 8.46, 34.35], [1.73, 10.88, 32.54], [1.77, 8.69, 32.51], [5.21, 8.8, 32.43], [5.3, 10.68, 32.37], [0.01, 8.3, 31.56], [0.1, 6.41, 31.51], [3.55, 11.08, 31.43], [3.59, 8.46, 31.4], [0.16, 10.84, 29.59], [0.2, 8.66, 29.53], [3.63, 8.8, 29.49], [3.71, 10.69, 29.43], [5.18, 8.31, 28.61], [5.28, 6.43, 28.56], [1.96, 11.06, 28.45], [2.07, 8.46, 28.42], [5.29, 10.96, 26.65], [5.23, 8.78, 26.6], [2.07, 8.83, 26.51], [2.19, 10.76, 26.36], [3.53, 8.23, 25.49], [3.72, 6.42, 25.66], [0.35, 10.88, 25.43], [0.35, 8.46, 25.85], [1.41, 1.18, 44.22], [1.46, 13.53, 44.34], [4.89, 13.71, 43.82], [4.98, 1.07, 44.18], [6.5, 13.05, 43.36], [6.56, 11.15, 43.34], [3.22, 1.51, 43.27], [3.21, 13.27, 43.16], [6.56, 1.27, 41.36], [6.64, 13.47, 41.32], [3.27, 13.61, 41.23], [3.38, 1.11, 41.23], [4.86, 13.09, 40.42], [4.95, 11.19, 40.36], [1.63, 1.49, 40.27], [1.67, 13.26, 40.23], [4.97, 1.29, 38.43], [5.01, 13.48, 38.41], [1.69, 13.59, 38.33], [1.78, 1.1, 38.27], [3.26, 13.09, 37.46], [3.34, 11.2, 37.4], [0.03, 1.5, 37.32], [0.07, 13.26, 37.3], [3.35, 1.29, 35.48], [3.39, 13.48, 35.46], [0.07, 13.59, 35.38], [0.16, 1.1, 35.32], [1.63, 13.09, 34.51], [1.72, 11.2, 34.46], [5.17, 1.5, 34.37], [5.21, 13.26, 34.35], [1.73, 1.29, 32.54], [1.77, 13.48, 32.51], [5.21, 13.59, 32.43], [5.3, 1.1, 32.37], [0.01, 13.09, 31.56], [0.1, 11.2, 31.51], [3.55, 1.5, 31.43], [3.59, 13.26, 31.4], [0.12, 1.27, 29.64], [0.19, 13.46, 29.59], [3.61, 13.58, 29.48], [3.7, 1.09, 29.41], [5.2, 13.07, 28.66], [5.29, 11.2, 28.59], [1.89, 1.54, 28.56], [1.98, 13.19, 28.49], [5.42, 1.23, 26.75], [5.48, 13.44, 26.66], [1.92, 13.55, 26.59], [1.87, 1.06, 26.62], [3.61, 13.5, 25.85], [3.73, 11.6, 25.68], [0.31, 1.54, 25.49], [0.44, 13.09, 25.5], [1.41, 5.97, 44.22], [1.46, 3.95, 44.34], [4.89, 4.12, 43.82], [4.98, 5.87, 44.18], [6.5, 3.47, 43.36], [6.56, 1.57, 43.34], [3.22, 6.3, 43.27], [3.21, 3.69, 43.16], [6.56, 6.06, 41.36], [6.64, 3.89, 41.32], [3.27, 4.02, 41.23], [3.38, 5.9, 41.23], [4.86, 3.5, 40.42], [4.95, 1.61, 40.36], [1.63, 6.28, 40.27], [1.67, 3.68, 40.23], [4.97, 6.09, 38.43], [5.01, 3.9, 38.41], [1.69, 4.01, 38.33], [1.78, 5.89, 38.27], [3.26, 3.51, 37.46], [3.34, 1.62, 37.4], [0.03, 6.29, 37.32], [0.07, 3.67, 37.3], [3.35, 6.09, 35.48], [3.39, 3.9, 35.46], [0.07, 4.01, 35.38], [0.16, 5.89, 35.32], [1.63, 3.51, 34.51], [1.72, 1.62, 34.46], [5.17, 6.29, 34.37], [5.21, 3.67, 34.35], [1.73, 6.09, 32.54], [1.77, 3.9, 32.51], [5.21, 4.01, 32.43], [5.3, 5.89, 32.37], [0.01, 3.51, 31.56], [0.1, 1.62, 31.51], [3.55, 6.29, 31.43], [3.59, 3.67, 31.4], [0.16, 6.1, 29.57], [0.16, 3.94, 29.55], [3.62, 4.02, 29.48], [3.71, 5.9, 29.41], [5.17, 3.5, 28.61], [5.3, 1.61, 28.62], [1.98, 6.27, 28.41], [2.0, 3.7, 28.45], [5.28, 6.05, 26.67], [5.22, 3.82, 26.56], [2.0, 3.9, 26.48], [2.12, 5.79, 26.34], [3.5, 3.02, 25.67], [3.64, 1.17, 26.08], [0.28, 6.42, 25.56], [0.32, 3.66, 25.67]], "largest_force_eV_per_A": 0.016}, "run_times": ["structure search with the learned potential PET-MAD and D3 (240 atoms): 435 s on 16 vCPUs (AMD EPYC).", "r²SCAN+rVV10 potentials and edges of a bulk crystal in our DFT code, 2 runs (4 to 8 atoms): 4 to 5 s each on 16 vCPUs (AMD EPYC, Intel Xeon).", "HSE06 band edges of a bulk crystal in our DFT code, 2 runs (4 to 8 atoms): 5 to 23 s each on 16 vCPUs (AMD EPYC, Intel Xeon).", "r²SCAN+rVV10 relaxation of a slab in our DFT code, 3 runs (72 to 240 atoms): 50 to 722 s each on 16 vCPUs (AMD EPYC).", "r²SCAN+rVV10 single point of a slab in our DFT code, 3 runs (72 to 240 atoms): 37 to 373 s each on 16 vCPUs (AMD EPYC, Intel Xeon)."]}